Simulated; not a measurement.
{"title": "Ar dissolved in HfN, between its sites and at its vacancies", "series": ["Ar in conducting nitrides, at vacancies", "Ar in conducting nitrides, between the sites", "Light impurities in HfN, at Hf vacancies", "Light impurities in HfN, at N vacancies", "Light impurities in HfN, between the sites"], "method": "Plane-wave PAW DFT in VASP 6.6.1, in a neutral periodic cell of the ideal crystal, of fixed size, with no spin–orbit coupling. The supercells have no spin, though PBEsol tested the guest's main structures for a moment. The learned potentials PET-OMat-S 1.0 and PET-MAD-S 1.6 proposed structures and shaped the optimiser's steps, and give none of the values. r²SCAN relaxed them with quicker settings: a coarse 2×2×2 k-mesh, a smearing of 0.2 eV, a cutoff of 400 eV, and softer PAW datasets, some with fewer semicore shells. Those also gave the guest's force constants, by central differences with the host held still. Its final energies are single points at 500 eV, with the recommended or harder datasets, on a 6×6×6 mesh in the coarse mesh's density (Harris's energy), extrapolated from a smearing of 0.1 eV to none. For those each structure was given any symmetry that it had within 0.1 Å, and stretched to those datasets' lattice, which was relaxed at 800 eV. r²SCAN+rVV10, PBEsol and RPBE gave single points at those structures on the coarse mesh, stretched to each one's own lattice (for r²SCAN+rVV10 only to first order, by the pressure), and take r²SCAN's correction for the mesh and its force constants. Each relaxed its own gases and elements.", "search": "Each potential relaxed the guest from starts all over the crystal and within 2.8 Å of each vacancy, and shook the lowest forms. Forms with a neighbour of another element in the vacancy, and the guest at that neighbour's site, were also sought. r²SCAN screened the unlike low ones by single points, and relaxed the likeliest. A lower form can be missed, and the guest meets no other defect or guest. Twenty random cases were searched again, harder and from another seed but with the same potentials. They gave no lower interstitial, and one trap that was 0.04 eV lower. ", "definitions": "A solution energy is that of putting one guest atom in the crystal, in the lowest form found, and is positive where that costs energy. It's static unless it has the zero-point energies, of the guest and the gas alone. At a vacancy the guest may take the empty site or lie beside it, and the removed atom joins its own pure element (hexagonal close-packed Hf; N₂ gas), so those energies are lower in a crystal that is poor in that element, and the sites are not for one equilibrium. A binding energy is that gained when an interstitial guest meets a vacancy that is already there. A solubility is the guests per host atom in equilibrium with 1 bar of each named gas, for an ideal gas and guests that don't meet. Above about −2 it only says how far the guest's activity must fall for the solution to be dilute, and any compound that the guest forms with the host would cap it. Values at a temperature count the guest's own harmonic vibrations and its equivalent places, but not the host's vibrations, expansion, melting or changes of phase, which can be worth a decade or two. A relaxation volume is the defect's swelling of the crystal at a fixed shape: the rise in the cell's pressure times its volume, over the bulk modulus for an even scaling of the perfect crystal. A free crystal's can differ much where the crystal is anisotropic or its atoms shift under pressure, and a small one even in sign. The strain energy is roughly what the even swelling would release, and hasn't been taken off.", "known_errors": "We found no sound measurement for this sort of guest and host, so these values are unchecked. In tests, a still finer mesh moved solution and binding energies by up to 0.07 eV (6%) in eight cases, harder datasets at 600 eV by up to 0.04 eV (1%) in six, and a self-consistent density moved five solution energies by up to 0.03 eV (1%). Seventeen metals' vacancies were within 3% of a second program's. The fine mesh's own correction can be 0.6 eV (20 to 60%), so the other methods, which borrow it, aren't wholly independent. The cell's size wasn't tested. Relaxation volumes come from the coarse mesh, and were up to 12% off for five interstitials, and probably about 20% for copper's vacancy, though one doubtful test gave 50%.", "doubts": ["Some of these results are doubtful; see the notes after them."], "host": {"name": "HfN", "structure": "rock salt", "space_group": "Fm-3m (225)", "r²SCAN lattice constants, Å": [4.522, 4.522, 4.522], "r²SCAN bulk modulus, under a uniform stretch with no relaxation, GPa": 291, "supercell": "128 sites, about 13 Å or more from their images", "formation energy, eV per atom": {"r²SCAN": -1.92, "r²SCAN+rVV10": -2.01, "PBEsol": -1.9, "RPBE": -1.49}, "r²SCAN mean Bader charges, e": {"Hf": 1.97, "N": -1.97}}, "forms": {"as an interstitial": {"solution energy, eV": {"from Ar gas": {"static": {"r²SCAN": 13.87, "r²SCAN+rVV10": 13.82, "PBEsol": 13.62, "RPBE": 13.73}, "with zero-point energies": {"r²SCAN": 13.93, "r²SCAN+rVV10": 13.88, "PBEsol": 13.68, "RPBE": 13.8}}}, "agreement": "r²SCAN, r²SCAN+rVV10, PBEsol and RPBE put the static solution energy from Ar gas from 13.62 to 13.87 eV, a spread of 2% of r²SCAN's value.", "log₁₀ of the solubility in this form": {"under Ar": {"100 °C": {"r²SCAN": -194.5, "r²SCAN+rVV10": -193.7, "PBEsol": -191.0, "RPBE": -192.6}, "400 °C": {"r²SCAN": -110.8, "r²SCAN+rVV10": -110.4, "PBEsol": -108.9, "RPBE": -109.7}, "800 °C": {"r²SCAN": -71.9, "r²SCAN+rVV10": -71.7, "PBEsol": -70.8, "RPBE": -71.3}}}, "r²SCAN's lowest form": {"form": "The guest is on a site of N, 0.6 Å from its centre. An atom of N (2.3 Å from the guest) lies off the sites, or shares one.", "guest's nearest atoms' distances, Å": {"N": [2.3, 2.72, 2.72, 2.72], "Hf": [2.34, 2.34, 2.34, 2.83, 2.83, 2.83]}, "guest's Bader charge, e": -0.3, "guest's Bader volume, Å³": 13.6, "quanta of the guest's vibrations, meV": [43, 43, 44], "relaxation volume, Å³": 24.9, "strain energy of the fixed cell, eV": 0.38, "atoms around the guest (x y z from it, Å)": "N 1.33 -1.33 -1.33; Hf -2.27 -0.40 -0.40; Hf 0.40 -0.40 2.27; Hf 0.40 2.27 -0.40; N 0.34 1.91 1.91; N -1.91 1.91 -0.34; N -1.91 -0.34 1.91; Hf 0.35 -2.79 -0.35; Hf 0.35 -0.35 -2.79; Hf 2.79 -0.35 -0.35; N 2.62 -0.35 1.88; N -1.88 -0.35 -2.62; N 2.62 1.88 -0.35; N 0.35 1.88 -2.62; N -1.88 -2.62 -0.35; N 0.35 -2.62 1.88; Hf -1.90 1.90 1.90"}}, "at the Hf vacancy": {"lone vacancy's formation energy, eV": {"r²SCAN": 1.42, "r²SCAN+rVV10": 1.7, "PBEsol": 2.29, "RPBE": 1.2}, "solution energy, with the making of the vacancy, eV": {"from Ar gas": {"static": {"r²SCAN": 7.22, "r²SCAN+rVV10": 7.23, "PBEsol": 7.77, "RPBE": 7.3}, "with zero-point energies": {"r²SCAN": 7.27, "r²SCAN+rVV10": 7.29, "PBEsol": 7.82, "RPBE": 7.35}}}, "binding energy, eV": {"static": {"r²SCAN": 8.07, "r²SCAN+rVV10": 8.28, "PBEsol": 8.14, "RPBE": 7.64}, "with zero-point energies": {"r²SCAN": 8.08, "r²SCAN+rVV10": 8.29, "PBEsol": 8.15, "RPBE": 7.64}}, "agreement": "r²SCAN, r²SCAN+rVV10, PBEsol and RPBE put the static binding energy from 7.64 to 8.28 eV, a spread of 8% of r²SCAN's value.", "log₁₀ of the vacancies per host atom that would trap half of the guests": {"100 °C": {"r²SCAN": -108.6, "r²SCAN+rVV10": -111.5, "PBEsol": -109.6, "RPBE": -102.7}, "400 °C": {"r²SCAN": -60.0, "r²SCAN+rVV10": -61.6, "PBEsol": -60.6, "RPBE": -56.8}, "800 °C": {"r²SCAN": -37.5, "r²SCAN+rVV10": -38.5, "PBEsol": -37.8, "RPBE": -35.4}}, "in r²SCAN": {"form": "The guest is on a site of Hf, 0.0 Å from its centre.", "guest's nearest atoms' distances, Å": {"N": [2.5, 2.5, 2.5, 2.5, 2.5, 2.5], "Hf": [3.15, 3.15, 3.15, 3.15, 3.15, 3.15, 3.15, 3.15, 3.15, 3.15, 3.15, 3.15]}, "guest's Bader charge, e": -0.18, "guest's Bader volume, Å³": 14.6, "quanta of the guest's vibrations, meV": [37, 37, 37], "relaxation volume, Å³": 8.4, "strain energy of the fixed cell, eV": 0.04, "atoms around the guest (x y z from it, Å)": "N 2.50 0.00 0.00; N 0.00 2.50 0.00; N 0.00 0.00 -2.50; N 0.00 0.00 2.50; N 0.00 -2.50 0.00; N -2.50 0.00 0.00; Hf 0.00 2.23 2.23; Hf 0.00 -2.23 -2.23; Hf 2.23 0.00 2.23; Hf 2.23 -2.23 0.00; Hf -2.23 0.00 -2.23; Hf -2.23 2.23 0.00; Hf 2.23 2.23 0.00; Hf 2.23 0.00 -2.23; Hf 0.00 2.23 -2.23; Hf -2.23 -2.23 0.00; Hf -2.23 0.00 2.23; Hf 0.00 -2.23 2.23"}}, "at the N vacancy": {"lone vacancy's formation energy, eV": {"r²SCAN": 3.41, "r²SCAN+rVV10": 3.6, "PBEsol": 3.45, "RPBE": 2.6}, "solution energy, with the making of the vacancy, eV": {"from Ar gas": {"static": {"r²SCAN": 13.4, "r²SCAN+rVV10": 13.4, "PBEsol": 12.65, "RPBE": 12.74}, "with zero-point energies": {"r²SCAN": 13.45, "r²SCAN+rVV10": 13.45, "PBEsol": 12.69, "RPBE": 12.78}}}, "binding energy, eV": {"static": {"r²SCAN": 3.88, "r²SCAN+rVV10": 4.02, "PBEsol": 4.42, "RPBE": 3.6}, "with zero-point energies": {"r²SCAN": 3.9, "r²SCAN+rVV10": 4.04, "PBEsol": 4.44, "RPBE": 3.62}}, "agreement": "r²SCAN, r²SCAN+rVV10, PBEsol and RPBE put the static binding energy from 3.60 to 4.42 eV, a spread of 21% of r²SCAN's value.", "log₁₀ of the vacancies per host atom that would trap half of the guests": {"100 °C": {"r²SCAN": -52.3, "r²SCAN+rVV10": -54.2, "PBEsol": -59.6, "RPBE": -48.6}, "400 °C": {"r²SCAN": -29.0, "r²SCAN+rVV10": -30.0, "PBEsol": -33.0, "RPBE": -26.9}, "800 °C": {"r²SCAN": -18.1, "r²SCAN+rVV10": -18.8, "PBEsol": -20.7, "RPBE": -16.8}}, "in r²SCAN": {"form": "The guest is on a site of N, 0.0 Å from its centre.", "guest's nearest atoms' distances, Å": {"Hf": [2.54, 2.54, 2.54, 2.54, 2.54, 2.54], "N": [3.18, 3.18, 3.18, 3.18, 3.18, 3.18, 3.18, 3.18, 3.18, 3.18, 3.18, 3.18]}, "guest's Bader charge, e": -0.39, "guest's Bader volume, Å³": 14.9, "quanta of the guest's vibrations, meV": [29, 29, 29], "relaxation volume, Å³": 13.3, "strain energy of the fixed cell, eV": 0.11, "atoms around the guest (x y z from it, Å)": "Hf -2.54 0.00 0.00; Hf 0.00 -2.54 0.00; Hf 0.00 0.00 2.54; Hf 0.00 0.00 -2.54; Hf 0.00 2.54 0.00; Hf 2.54 0.00 0.00; N 0.00 2.25 2.25; N 0.00 -2.25 -2.25; N 2.25 0.00 2.25; N 2.25 -2.25 0.00; N -2.25 0.00 -2.25; N -2.25 2.25 0.00; N 2.25 2.25 0.00; N 2.25 0.00 -2.25; N 0.00 2.25 -2.25; N -2.25 -2.25 0.00; N -2.25 0.00 2.25; N 0.00 -2.25 2.25"}}}, "notes_on_the_results": {"doubts": ["The fixed cell holds 0.38 eV of strain with the lowest interstitial, and in a larger one its energy would probably be lower by half of that or more."]}, "run_times": ["a perfect crystal, relaxed in r²SCAN in VASP, 3 runs (2 atoms): 105 to 262 s each on 32 vCPUs (AMD EPYC, Intel Xeon).", "a perfect crystal, relaxed in PBEsol in VASP, 2 runs (2 atoms): 87 to 167 s each on 32 vCPUs (AMD EPYC).", "a perfect crystal, relaxed in RPBE in VASP, 2 runs (2 atoms): 69 to 115 s each on 32 vCPUs (AMD EPYC).", "a perfect crystal, relaxed in r²SCAN+rVV10 in VASP, 2 runs (2 atoms): 176 to 200 s each on 32 vCPUs (AMD EPYC).", "a reference gas, relaxed in r²SCAN in VASP, with its vibrations, 2 runs (1 to 2 atoms): 55 to 351 s each on 16 vCPUs (AMD EPYC).", "a reference gas, relaxed in PBEsol in VASP, with its vibrations, 2 runs (1 to 2 atoms): 25 to 131 s each on 16 vCPUs (AMD EPYC, Intel Xeon).", "a reference gas, relaxed in RPBE in VASP, with its vibrations, 2 runs (1 to 2 atoms): 31 to 185 s each on 16 vCPUs (AMD EPYC).", "a reference gas, relaxed in r²SCAN+rVV10 in VASP, with its vibrations, 2 runs (1 to 2 atoms): 80 to 1,448 s each on 16 vCPUs (AMD EPYC, Intel Xeon).", "single points in r²SCAN and r²SCAN+rVV10 in VASP, with Bader charges by critic2, and r²SCAN's levels on the fine mesh, 9 runs (127 to 129 atoms): 4,590 to 15,292 s each on 32 vCPUs (AMD EPYC, Intel Xeon).", "a PBEsol single point in VASP, on the coarse mesh, 9 runs (127 to 129 atoms): 1,061 to 4,968 s each on 16 vCPUs (AMD EPYC, Intel Xeon).", "a RPBE single point in VASP, on the coarse mesh, 9 runs (127 to 129 atoms): 1,101 to 2,090 s each on 16 vCPUs (AMD EPYC, Intel Xeon).", "a search for forms and paths with the learned potential PET-OMat-S 1.0, which only proposes structures (129 atoms): 885 s on 8 vCPUs (Intel Xeon).", "a search for forms and paths with the learned potential PET-MAD-S 1.6, which only proposes structures (129 atoms): 1,456 s on 8 vCPUs (Intel Xeon).", "the choice of the next runs, with any further paths from the learned potential PET-OMat-S 1.0, 10 runs: 2 to 477 s each on 4 vCPUs (AMD EPYC, Intel Xeon).", "a r²SCAN single point in VASP, to screen a proposed structure, 21 runs (129 atoms): 961 to 4,169 s each on 16 vCPUs (AMD EPYC, Intel Xeon).", "a r²SCAN relaxation in VASP, with the guest's force constants, 3 runs (128 to 129 atoms): 3,822 to 5,979 s each on 32 vCPUs (AMD EPYC).", "a r²SCAN search for a saddle in VASP, with the guest's force constants and a descent to its ends, 6 runs (129 atoms): 1,161 to 8,179 s each on 32 vCPUs (AMD EPYC, Intel Xeon).", "PBEsol single points in VASP, with and without spin, 4 runs (128 to 129 atoms): 1,930 to 2,732 s each on 16 vCPUs (AMD EPYC).", "a search for single sites' forms with the learned potential PET-MAD-S 1.6, which only proposes structures, 2 runs (127 atoms): 495 to 572 s each on 4 vCPUs (AMD EPYC).", "a search for single sites' forms with the learned potential PET-OMat-S 1.0, which only proposes structures, 2 runs (127 atoms): 479 to 547 s each on 4 vCPUs (AMD EPYC).", "a r²SCAN relaxation in VASP, 2 runs (127 atoms): 927 to 1,387 s each on 32 vCPUs (AMD EPYC).", "a search for the guest's forms at a vacancy with the learned potential PET-OMat-S 1.0, which only proposes structures, 4 runs (128 atoms): 95 to 290 s each on 8 vCPUs (AMD EPYC, Intel Xeon).", "a search for the guest's forms at a vacancy with the learned potential PET-MAD-S 1.6, which only proposes structures, 2 runs (128 atoms): 186 to 298 s each on 8 vCPUs (AMD EPYC)."]}